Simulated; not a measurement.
{"formula": "KHf2Te4", "space_group": "C2/m", "property": "Bader charges", "method": {"name": "r²SCAN+rVV10, with Bader's analysis of the density", "program": "our DFT code", "known_error": "In our tests on over 100 crystals, our DFT code's and VASP's mean charges of an element differed by 0.01 e in the median, and by about 0.3 e at most, in perchlorates, where our DFT code's match a calculation with all the electrons."}, "notes": ["A Bader charge is not an oxidation state: in a salt it's usually smaller, and in an alloy it also counts how the atoms share the space.", "Our own script averages the atoms' charges, and gives any maximum of the density on a bond between two like atoms of a non-metal or metalloid to those atoms.", "Electrons between the atoms, as in an electride, count as an atom's unless the density has a maximum there.", "The values leave out spin–orbit coupling."], "values": {"mean_charges_e": {"K": 0.8, "Hf": 1.76, "Te": -1.08}, "mean_basin_volumes_Å3": {"K": 23.3, "Hf": 15.2, "Te": 43.8}}, "structure": {"cell": {"a": 18.355, "b": 4.039, "c": 6.909, "beta": 110.85}, "sites": [["K", "2a", 0, 0, 0], ["Hf", "4i", 0.2501, 0, 0.259], ["Te", "4i", 0.1468, 0, 0.4903], ["Te", "4i", 0.3489, 0, 0.0119]], "relaxed_in": "r²SCAN+rVV10", "starting_structure": "a guess, made by putting other elements into another crystal's structure, and relaxing or resizing it with learned potentials"}, "ground_state": {"method": "r²SCAN+rVV10", "program": "our DFT code", "energy_above_hull_meV_per_atom": 0, "magnetic_order": "none"}, "notes_on_the_results": {"notes": ["The basins leave out 4% of the cell, where the density is under 0.001 electrons per bohr³."]}, "run_times": {"this_property": ["Our DFT code, r²SCAN+rVV10 single point with Bader charges (7 atoms, 405 k-points): 19 s on 16 vCPUs (Intel Xeon)."]}}